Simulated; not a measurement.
{"series": "added HX (7.7 per nm²), on bare amorphous InGaZnO₄", "what_changes": "the halogen X", "about": "These values are gathered from the members' own records, and the series may have further members that aren't given here. A pair of members is compared in the methods that have both. The methods disagree on it if two put it in opposite orders, each by more than any stated margin, and it's otherwise too close to tell if one is within that margin. Signs are counted likewise. A percentage is null where the mean size is within the margin. Agreement between methods doesn't show that they're right.", "quantities": [{"quantity": "the mean energy of HX(g) → HX(surface, split or whole), in eV", "methods_and_checks": ["r²SCAN+rVV10, on the lowest structures that a search on learned potentials and DFT's relaxations found. A mean or a change counts from the starting surface. RPBE, rev-vdW-DF2 and HSE06 are single points on the r²SCAN+rVV10 structures and lattice, and of those only rev-vdW-DF2 has dispersion. The cell keeps the untreated lattice, so a modified layer can be strained. Energies have no zero-point, thermal or spin–orbit terms, and none is a barrier. These values haven't been checked against measurements."], "members": [{"member": "F", "note": "Back bonds broken in the cell: 7. Added atoms that lie beneath a neighbour, other than H on N, O or a halogen: 2. Still whole: 0 of the 9 HF. New bonds among the surface's own atoms: 3 Zn–O. Formed, and still on the surface: 2 H₂O (2 bonded to an atom of the surface).", "r²SCAN+rVV10": -1.71, "RPBE": -0.96, "rev-vdW-DF2": -1.41, "HSE06": -1.37}, {"member": "Cl", "note": "Back bonds broken in the cell: 15. Added atoms that lie beneath a neighbour, other than H on N, O or a halogen: 1. Atoms other than H, N, O, S and halogens that lie over 1.2 Å from the starting places that they best match: 1 Ga (up to 1.2 Å), 1 In (up to 4.1 Å) and 3 Zn (up to 5.6 Å; 3 lifted by over 1.5 Å, and at most 2.7). Still whole: 0 of the 9 HCl. New bonds among the surface's own atoms: 3 In–O, 3 Ga–O and 4 Zn–O.", "r²SCAN+rVV10": -1.79, "RPBE": -1.07, "rev-vdW-DF2": -1.57, "HSE06": -1.5}, {"member": "Br", "note": "Back bonds broken in the cell: 13. Added atoms that lie beneath a neighbour, other than H on N, O or a halogen: 1. Atoms other than H, N, O, S and halogens that lie over 1.2 Å from the starting places that they best match: 1 Ga (up to 4.8 Å), 1 In (up to 4.9 Å; 1 lifted by over 1.5 Å, and at most 2.0) and 2 Zn (up to 5.1 Å; 2 lifted by over 1.5 Å, and at most 3.2). Still whole: 0 of the 9 HBr. New bonds among the surface's own atoms: 2 Zn–O, 2 Ga–O and 2 In–O. Formed, and still on the surface: 2 H₂O (2 bonded to an atom of the surface).", "r²SCAN+rVV10": -1.89, "RPBE": -1.27, "rev-vdW-DF2": -1.69, "HSE06": -1.66}], "agreement": {"margin": 0.03, "all methods": {"on_each_member's_sign": {"agree": 3, "disagree": 0}, "on_each_pair's_order": {"agree": 3, "disagree": 0}}, "RPBE against r²SCAN+rVV10": {"on_each_member's_sign": {"agree": 3, "disagree": 0}, "on_each_pair's_order": {"agree": 3, "disagree": 0}, "mean_difference": 0.697, "mean_absolute_difference_as_percent_of_the_mean_size": 38.8, "mean_absolute_difference_in_changes_between_members_as_percent_of_their_mean_size": 72.2}, "rev-vdW-DF2 against r²SCAN+rVV10": {"on_each_member's_sign": {"agree": 3, "disagree": 0}, "on_each_pair's_order": {"agree": 3, "disagree": 0}, "mean_difference": 0.24, "mean_absolute_difference_as_percent_of_the_mean_size": 13.4, "mean_absolute_difference_in_changes_between_members_as_percent_of_their_mean_size": 55.6}, "HSE06 against r²SCAN+rVV10": {"on_each_member's_sign": {"agree": 3, "disagree": 0}, "on_each_pair's_order": {"agree": 3, "disagree": 0}, "mean_difference": 0.287, "mean_absolute_difference_as_percent_of_the_mean_size": 16.0, "mean_absolute_difference_in_changes_between_members_as_percent_of_their_mean_size": 61.1}}}, {"quantity": "the rise of the vacuum level over the slab's inside, in eV", "methods_and_checks": ["r²SCAN+rVV10, on the lowest structures that a search on learned potentials and DFT's relaxations found. A mean or a change counts from the starting surface. RPBE, rev-vdW-DF2 and HSE06 are single points on the r²SCAN+rVV10 structures and lattice, and of those only rev-vdW-DF2 has dispersion. The cell keeps the untreated lattice, so a modified layer can be strained. Energies have no zero-point, thermal or spin–orbit terms, and none is a barrier. These values haven't been checked against measurements. A rebuilt layer's shift of levels depends on the structure that its search ended in, which all the methods share. In 76 such layers a second search moved it by a mean 22% (0.24 eV) in r²SCAN+rVV10, and by up to 2 eV, with a change of sign. It moved 78 plain overlayers' shifts by a mean 4%, and seven of those by 0.05 to 0.5 eV."], "members": [{"member": "F", "r²SCAN+rVV10": -0.36, "RPBE": -0.31, "rev-vdW-DF2": -0.34, "HSE06": -0.33}, {"member": "Cl", "r²SCAN+rVV10": 0.45, "RPBE": 0.48, "rev-vdW-DF2": 0.39, "HSE06": 0.46}, {"member": "Br", "r²SCAN+rVV10": 0.84, "RPBE": 0.85, "rev-vdW-DF2": 0.72, "HSE06": 0.88}], "agreement": {"margin": 0.03, "all methods": {"on_each_member's_sign": {"agree": 3, "disagree": 0}, "on_each_pair's_order": {"agree": 3, "disagree": 0}}, "RPBE against r²SCAN+rVV10": {"on_each_member's_sign": {"agree": 3, "disagree": 0}, "on_each_pair's_order": {"agree": 3, "disagree": 0}, "mean_difference": 0.03, "mean_absolute_difference_as_percent_of_the_mean_size": 5.5, "mean_absolute_difference_in_changes_between_members_as_percent_of_their_mean_size": 3.3}, "rev-vdW-DF2 against r²SCAN+rVV10": {"on_each_member's_sign": {"agree": 3, "disagree": 0}, "on_each_pair's_order": {"agree": 3, "disagree": 0}, "mean_difference": -0.0533, "mean_absolute_difference_as_percent_of_the_mean_size": 12.1, "mean_absolute_difference_in_changes_between_members_as_percent_of_their_mean_size": 11.7}, "HSE06 against r²SCAN+rVV10": {"on_each_member's_sign": {"agree": 3, "disagree": 0}, "on_each_pair's_order": {"agree": 3, "disagree": 0}, "mean_difference": 0.0267, "mean_absolute_difference_as_percent_of_the_mean_size": 4.8, "mean_absolute_difference_in_changes_between_members_as_percent_of_their_mean_size": 2.5}}}, {"quantity": "the energy to take off InX₃(g), in eV", "methods_and_checks": ["r²SCAN+rVV10. Each value is one local removal from the lowest structure that a search found, with ligands from within 5 Å. What stays behind was only relaxed, so a value is an upper bound, and can jump by several eV between members with the atom that was within reach and how well its hole heals. All the methods share those structures, so their agreement doesn't make such a jump a trend in etching. None has been checked against a measurement. RPBE, rev-vdW-DF2 and HSE06 are single points on the r²SCAN+rVV10 structures and lattice, and of those only rev-vdW-DF2 has dispersion. The cell keeps the untreated lattice, so a modified layer can be strained. Energies have no zero-point, thermal or spin–orbit terms, and none is a barrier."], "members": [{"member": "F", "note": "Bonds cut: 3 In–O, 1 In–F, 1 Ga–F and 1 Zn–F. It had 3 of its 3 ligands already.", "r²SCAN+rVV10": 5.25, "RPBE": 2.4, "rev-vdW-DF2": 4.15, "HSE06": 3.92}, {"member": "Cl", "note": "Bonds cut: 2 In–O, 1 In–Cl and 1 Zn–Cl. It had 2 of its 3 ligands, and took 1 from other atoms. With the rest in its lowest known form it would be 3.20 eV in r²SCAN+rVV10.", "r²SCAN+rVV10": 4.39, "RPBE": 1.89, "rev-vdW-DF2": 3.8, "HSE06": 3.0}, {"member": "Br", "note": "Bonds cut: 3 In–O, 1 Zn–Br and 1 Ga–Br. It had 2 of its 3 ligands, and took 1 from other atoms. With the rest in its lowest known form it would be 2.48 eV in r²SCAN+rVV10.", "r²SCAN+rVV10": 2.67, "RPBE": 0.31, "rev-vdW-DF2": 2.16, "HSE06": 1.3}], "agreement": {"margin": 0.03, "all methods": {"on_each_member's_sign": {"agree": 3, "disagree": 0}, "on_each_pair's_order": {"agree": 3, "disagree": 0}}, "RPBE against r²SCAN+rVV10": {"on_each_member's_sign": {"agree": 3, "disagree": 0}, "on_each_pair's_order": {"agree": 3, "disagree": 0}, "mean_difference": -2.57, "mean_absolute_difference_as_percent_of_the_mean_size": 62.6, "mean_absolute_difference_in_changes_between_members_as_percent_of_their_mean_size": 19.0}, "rev-vdW-DF2 against r²SCAN+rVV10": {"on_each_member's_sign": {"agree": 3, "disagree": 0}, "on_each_pair's_order": {"agree": 3, "disagree": 0}, "mean_difference": -0.733, "mean_absolute_difference_as_percent_of_the_mean_size": 17.9, "mean_absolute_difference_in_changes_between_members_as_percent_of_their_mean_size": 22.9}, "HSE06 against r²SCAN+rVV10": {"on_each_member's_sign": {"agree": 3, "disagree": 0}, "on_each_pair's_order": {"agree": 3, "disagree": 0}, "mean_difference": -1.36, "mean_absolute_difference_as_percent_of_the_mean_size": 33.2, "mean_absolute_difference_in_changes_between_members_as_percent_of_their_mean_size": 2.3}}}, {"quantity": "the energy to take off GaX₃(g), in eV", "methods_and_checks": ["r²SCAN+rVV10. Each value is one local removal from the lowest structure that a search found, with ligands from within 5 Å. What stays behind was only relaxed, so a value is an upper bound, and can jump by several eV between members with the atom that was within reach and how well its hole heals. All the methods share those structures, so their agreement doesn't make such a jump a trend in etching. None has been checked against a measurement. RPBE, rev-vdW-DF2 and HSE06 are single points on the r²SCAN+rVV10 structures and lattice, and of those only rev-vdW-DF2 has dispersion. The cell keeps the untreated lattice, so a modified layer can be strained. Energies have no zero-point, thermal or spin–orbit terms, and none is a barrier."], "members": [{"member": "F", "note": "Bonds cut: 3 Ga–O, 4 Ga–F and 2 Zn–F. It had 2 of its 3 ligands, but by the net change it left 1 of those behind, and took 2 from other atoms.", "r²SCAN+rVV10": 4.16, "RPBE": 1.85, "rev-vdW-DF2": 3.31, "HSE06": 3.15}, {"member": "Cl", "note": "Bonds cut: 5 Ga–O, 1 Ga–Cl, 2 In–Cl and 2 Zn–Cl. It had 1 of its 3 ligands, but by the net change it left 1 of those behind, and took 3 from other atoms.", "r²SCAN+rVV10": 4.19, "RPBE": 1.97, "rev-vdW-DF2": 3.6, "HSE06": 3.1}, {"member": "Br", "note": "Bonds cut: 4 Ga–O, 1 In–Br and 4 Zn–Br. It had none of its 3 ligands, and took 3 from other atoms. With the rest in its lowest known form it would be 2.97 eV in r²SCAN+rVV10.", "r²SCAN+rVV10": 5.03, "RPBE": 1.85, "rev-vdW-DF2": 4.1, "HSE06": 3.42}], "agreement": {"margin": 0.03, "all methods": {"on_each_member's_sign": {"agree": 3, "disagree": 0}, "on_each_pair's_order": {"agree": 0, "disagree": 2, "too_close_to_tell": 1}}, "RPBE against r²SCAN+rVV10": {"on_each_member's_sign": {"agree": 3, "disagree": 0}, "on_each_pair's_order": {"agree": 0, "disagree": 1, "too_close_to_tell": 2}, "mean_difference": -2.57, "mean_absolute_difference_as_percent_of_the_mean_size": 57.6, "mean_absolute_difference_in_changes_between_members_as_percent_of_their_mean_size": 110.3}, "rev-vdW-DF2 against r²SCAN+rVV10": {"on_each_member's_sign": {"agree": 3, "disagree": 0}, "on_each_pair's_order": {"agree": 2, "disagree": 0, "too_close_to_tell": 1}, "mean_difference": -0.79, "mean_absolute_difference_as_percent_of_the_mean_size": 17.7, "mean_absolute_difference_in_changes_between_members_as_percent_of_their_mean_size": 39.1}, "HSE06 against r²SCAN+rVV10": {"on_each_member's_sign": {"agree": 3, "disagree": 0}, "on_each_pair's_order": {"agree": 2, "disagree": 0, "too_close_to_tell": 1}, "mean_difference": -1.24, "mean_absolute_difference_as_percent_of_the_mean_size": 27.7, "mean_absolute_difference_in_changes_between_members_as_percent_of_their_mean_size": 69.0}}}, {"quantity": "the energy to take off ZnX₂(g), in eV", "methods_and_checks": ["r²SCAN+rVV10. Each value is one local removal from the lowest structure that a search found, with ligands from within 5 Å. What stays behind was only relaxed, so a value is an upper bound, and can jump by several eV between members with the atom that was within reach and how well its hole heals. All the methods share those structures, so their agreement doesn't make such a jump a trend in etching. None has been checked against a measurement. RPBE, rev-vdW-DF2 and HSE06 are single points on the r²SCAN+rVV10 structures and lattice, and of those only rev-vdW-DF2 has dispersion. The cell keeps the untreated lattice, so a modified layer can be strained. Energies have no zero-point, thermal or spin–orbit terms, and none is a barrier."], "members": [{"member": "F", "note": "Bonds cut: 3 Zn–O, 2 In–F and 1 Ga–F. It had 2 of its 2 ligands already.", "r²SCAN+rVV10": 4.03, "RPBE": 1.68, "rev-vdW-DF2": 3.03, "HSE06": 3.11}, {"member": "Cl", "note": "Bonds cut: 1 Zn–O and 2 Zn–Cl. It had 2 of its 2 ligands already.", "r²SCAN+rVV10": 2.18, "RPBE": 0.57, "rev-vdW-DF2": 1.75, "HSE06": 1.39}, {"member": "Br", "note": "Bonds cut: 2 Zn–O and 1 Zn–Br. It had 2 of its 2 ligands already.", "r²SCAN+rVV10": 1.92, "RPBE": 0.16, "rev-vdW-DF2": 1.43, "HSE06": 1.01}], "agreement": {"margin": 0.03, "all methods": {"on_each_member's_sign": {"agree": 3, "disagree": 0}, "on_each_pair's_order": {"agree": 3, "disagree": 0}}, "RPBE against r²SCAN+rVV10": {"on_each_member's_sign": {"agree": 3, "disagree": 0}, "on_each_pair's_order": {"agree": 3, "disagree": 0}, "mean_difference": -1.91, "mean_absolute_difference_as_percent_of_the_mean_size": 70.4, "mean_absolute_difference_in_changes_between_members_as_percent_of_their_mean_size": 35.1}, "rev-vdW-DF2 against r²SCAN+rVV10": {"on_each_member's_sign": {"agree": 3, "disagree": 0}, "on_each_pair's_order": {"agree": 3, "disagree": 0}, "mean_difference": -0.64, "mean_absolute_difference_as_percent_of_the_mean_size": 23.6, "mean_absolute_difference_in_changes_between_members_as_percent_of_their_mean_size": 27.0}, "HSE06 against r²SCAN+rVV10": {"on_each_member's_sign": {"agree": 3, "disagree": 0}, "on_each_pair's_order": {"agree": 3, "disagree": 0}, "mean_difference": -0.873, "mean_absolute_difference_as_percent_of_the_mean_size": 32.2, "mean_absolute_difference_in_changes_between_members_as_percent_of_their_mean_size": 6.2}}}, {"quantity": "the energy to take off H₂O(g), in eV", "methods_and_checks": ["r²SCAN+rVV10. Each value is one local removal from the lowest structure that a search found, with ligands from within 5 Å. What stays behind was only relaxed, so a value is an upper bound, and can jump by several eV between members with the atom that was within reach and how well its hole heals. All the methods share those structures, so their agreement doesn't make such a jump a trend in etching. None has been checked against a measurement. RPBE, rev-vdW-DF2 and HSE06 are single points on the r²SCAN+rVV10 structures and lattice, and of those only rev-vdW-DF2 has dispersion. The cell keeps the untreated lattice, so a modified layer can be strained. Energies have no zero-point, thermal or spin–orbit terms, and none is a barrier."], "members": [{"member": "F", "note": "Bonds cut: 1 Zn–O. It had 2 of its 2 ligands already.", "r²SCAN+rVV10": 1.19, "RPBE": 0.39, "rev-vdW-DF2": 1.02, "HSE06": 0.79}, {"member": "Cl", "note": "Bonds cut: 1 Zn–O, 2 Ga–O and 1 O–H. It had 1 of its 2 ligands, and took 1 from other atoms.", "r²SCAN+rVV10": 1.61, "RPBE": 0.64, "rev-vdW-DF2": 1.28, "HSE06": 1.26}, {"member": "Br", "note": "Bonds cut: 1 Zn–O. It had 2 of its 2 ligands already.", "r²SCAN+rVV10": 1.04, "RPBE": 0.27, "rev-vdW-DF2": 0.82, "HSE06": 0.67}], "agreement": {"margin": 0.03, "all methods": {"on_each_member's_sign": {"agree": 3, "disagree": 0}, "on_each_pair's_order": {"agree": 3, "disagree": 0}}, "RPBE against r²SCAN+rVV10": {"on_each_member's_sign": {"agree": 3, "disagree": 0}, "on_each_pair's_order": {"agree": 3, "disagree": 0}, "mean_difference": -0.847, "mean_absolute_difference_as_percent_of_the_mean_size": 66.1, "mean_absolute_difference_in_changes_between_members_as_percent_of_their_mean_size": 35.1}, "rev-vdW-DF2 against r²SCAN+rVV10": {"on_each_member's_sign": {"agree": 3, "disagree": 0}, "on_each_pair's_order": {"agree": 3, "disagree": 0}, "mean_difference": -0.24, "mean_absolute_difference_as_percent_of_the_mean_size": 18.8, "mean_absolute_difference_in_changes_between_members_as_percent_of_their_mean_size": 28.1}, "HSE06 against r²SCAN+rVV10": {"on_each_member's_sign": {"agree": 3, "disagree": 0}, "on_each_pair's_order": {"agree": 3, "disagree": 0}, "mean_difference": -0.373, "mean_absolute_difference_as_percent_of_the_mean_size": 29.2, "mean_absolute_difference_in_changes_between_members_as_percent_of_their_mean_size": 8.8}}}]}